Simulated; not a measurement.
{"material": "amorphous Si₇₅Al₁₃Ta₁₂ oxide", "family": "silicate, aluminate and oxynitride glasses", "design": {"Al": 13, "Mg": 0, "Sr": 0, "La": 0, "Y": 0, "Sc": 0, "Ta": 12, "Ti": 0, "nitrogen": 0}, "nominal_atomic_percent": {"Si": 25.04, "Al": 4.34, "Ta": 4.01, "O": 66.61}, "method": "One small cell of this glass, which a learned potential quenched from the melt. r²SCAN in the DFT code relaxed the atoms without spin, in a cell whose volume the potential had set, and HSE06 was run on the result. A gap lies between a cell's highest filled and lowest empty levels at Γ, so tail and defect states count. The formation energy is from the elements' crystals and O₂ and N₂ molecules, with no correction. The quench is many orders of magnitude faster than any real melt's, and the glass has no hydrogen or pores, so a deposited film may be denser or lighter. This composition may crystallise or unmix when it is really melted.", "check_against_measurements": "None of these values has been checked against measurements.", "atoms_in_the_cell": {"Al": 3, "O": 52, "Si": 20, "Ta": 3}, "shows_crystalline_order": false, "formation_energy_ev_per_atom": -2.92, "r2scan_gap_ev": 2.705, "hse06_gap_ev": 3.857, "relaxation": {"converged": true, "steps": 10, "energy_change_ev": -0.24, "largest_force_left_ev_per_angstrom": 0.047}, "structure_from_the_learned_potential": {"cubic_cell_side_angstrom": 10.66, "positions_angstrom": {"Al": [[4.212, 2.498, 0.935], [5.607, 2.39, 4.089], [2.485, 0.046, 1.63]], "O": [[9.107, 2.355, 8.511], [6.304, 10.526, 3.689], [2.624, 0.745, 6.567], [1.852, 9.173, 1.012], [5.061, 1.766, 2.39], [8.969, 4.881, 7.552], [3.652, 4.388, 8.901], [9.361, 9.957, 8.307], [4.38, 6.32, 4.999], [7.709, 6.301, 9.209], [3.057, 3.759, 1.041], [5.979, 5.936, 2.989], [10.63, 7.756, 4.656], [3.857, 10.168, 2.535], [7.317, 2.337, 4.134], [0.042, 8.198, 9.794], [6.916, 10.451, 9.124], [10.087, 8.276, 2.149], [4.463, 9.617, 9.588], [6.45, 8.153, 10.567], [6.319, 4.264, 8.303], [7.708, 6.155, 1.124], [4.927, 1.549, 5.454], [0.907, 10.104, 5.126], [6.008, 10.444, 0.971], [4.702, 7.713, 7.086], [6.425, 8.467, 5.219], [0.486, 8.434, 7.181], [7.25, 8.444, 7.668], [5.337, 3.022, 10.423], [3.287, 3.324, 6.573], [1.333, 1.23, 2.064], [5.44, 5.7, 10.341], [9.347, 3.472, 5.434], [4.314, 1.442, 8.149], [3.281, 5.677, 2.803], [0.117, 1.479, 6.661], [6.852, 6.17, 6.638], [1.096, 3.948, 7.872], [8.312, 4.469, 3.098], [3.256, 1.022, 0.203], [8.334, 6.976, 3.551], [8.656, 9.484, 4.152], [1.164, 3.917, 2.734], [1.506, 1.973, 4.5], [1.411, 6.056, 1.117], [7.536, 10.588, 6.313], [1.46, 10.197, 8.878], [9.83, 2.305, 3.172], [2.485, 8.043, 5.579], [4.795, 3.884, 4.02], [2.684, 5.89, 7.008]], "Si": [[6.806, 6.578, 10.504], [4.615, 5.418, 3.701], [3.542, 6.98, 6.182], [2.245, 4.816, 1.91], [2.642, 4.391, 7.623], [7.49, 5.347, 7.906], [0.789, 2.352, 3.075], [7.8, 9.961, 7.831], [7.564, 5.835, 2.715], [0.124, 9.246, 8.515], [6.014, 9.651, 10.215], [6.28, 7.681, 6.63], [5.332, 0.1, 2.411], [0.968, 8.569, 5.64], [3.874, 1.833, 6.589], [5.184, 4.311, 9.488], [8.683, 3.141, 4.002], [1.235, 0.924, 5.686], [7.225, 9.839, 4.86], [9.414, 8.141, 3.655]], "Ta": [[0.683, 7.796, 0.851], [9.994, 3.213, 7.281], [3.227, 0.245, 9.106]]}}, "structure_relaxed_by_dft": {"cubic_cell_side_angstrom": 10.66, "positions_angstrom": {"Al": [[4.221, 2.536, 0.964], [5.616, 2.398, 4.053], [2.451, 0.053, 1.646]], "O": [[9.025, 2.287, 8.401], [6.261, 10.441, 3.669], [2.662, 0.793, 6.569], [1.821, 9.169, 1.037], [5.03, 1.712, 2.392], [8.989, 4.845, 7.575], [3.673, 4.374, 8.936], [9.354, 9.939, 8.275], [4.359, 6.145, 5.1], [7.728, 6.294, 9.243], [3.072, 3.798, 1.075], [5.969, 6.029, 3.054], [0.01, 7.794, 4.635], [3.827, 10.123, 2.506], [7.318, 2.261, 4.065], [0.062, 8.201, 9.758], [6.933, 10.485, 9.113], [10.057, 8.23, 2.128], [4.457, 9.677, 9.507], [6.397, 8.151, 10.508], [6.336, 4.274, 8.341], [7.694, 6.244, 1.177], [4.951, 1.609, 5.461], [1.021, 10.121, 5.071], [5.969, 10.424, 0.941], [4.701, 7.663, 7.082], [6.445, 8.409, 5.222], [0.542, 8.493, 7.148], [7.19, 8.462, 7.694], [5.356, 3.004, 10.452], [3.324, 3.402, 6.571], [1.368, 1.295, 2.07], [5.467, 5.664, 10.403], [9.298, 3.389, 5.429], [4.295, 1.503, 8.163], [3.275, 5.76, 2.809], [0.146, 1.438, 6.671], [6.892, 6.154, 6.667], [1.126, 3.853, 7.953], [8.229, 4.45, 3.11], [3.23, 1.04, 0.192], [8.374, 6.935, 3.623], [8.649, 9.47, 4.128], [1.176, 3.977, 2.765], [1.511, 2.023, 4.502], [1.406, 6.091, 1.113], [7.531, 10.558, 6.282], [1.448, 10.239, 8.889], [9.838, 2.342, 3.129], [2.521, 7.992, 5.548], [4.784, 3.865, 3.833], [2.63, 5.905, 7.107]], "Si": [[6.804, 6.577, 10.52], [4.607, 5.424, 3.689], [3.525, 6.912, 6.222], [2.252, 4.862, 1.932], [2.627, 4.381, 7.686], [7.527, 5.332, 7.94], [0.79, 2.412, 3.083], [7.789, 9.962, 7.808], [7.546, 5.853, 2.752], [0.143, 9.275, 8.49], [6.018, 9.664, 10.173], [6.283, 7.638, 6.64], [5.302, 0.062, 2.394], [1.032, 8.597, 5.606], [3.888, 1.903, 6.578], [5.203, 4.298, 9.515], [8.663, 3.116, 3.98], [1.261, 0.951, 5.681], [7.21, 9.791, 4.842], [9.418, 8.125, 3.666]], "Ta": [[0.656, 7.801, 0.834], [9.983, 3.18, 7.27], [3.212, 0.311, 9.099]]}}, "run_times": ["a learned potential's quench at 7 K/ps in LAMMPS, 4 melts to a run, 4 runs (399 to 401 atoms): 3,500 to 3,933 s each on 4 vCPUs (AMD EPYC).", "a learned potential's quench of 6 small cells in LAMMPS (78 atoms): 215 s on 4 vCPUs (AMD EPYC).", "r²SCAN relaxation, 6 runs (78 to 83 atoms): 43 to 97 s each on 16 vCPUs (AMD EPYC, Intel Xeon).", "r²SCAN single point, 6 runs (78 to 83 atoms): 6 to 18 s each on 16 vCPUs (AMD EPYC, Intel Xeon).", "HSE06 single point, 6 runs (78 to 83 atoms): 14 to 48 s each on 16 vCPUs (AMD EPYC, Intel Xeon)."]}